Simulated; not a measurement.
{"material": "Fm-3m Cu(100) on Pnnm RuAs₂(101)", "family": "metals on semiconductors and insulators", "design": {"substrate": "RuAs2", "film": "Cu", "fit": 1}, "method": "One abrupt interface between two stoichiometric slabs in vacuum, at 0 K, with the film strained to the substrate. Indices are on the axes of each space group's standard setting. Each crystal was relaxed beforehand in r²SCAN+rVV10 in VASP. The learned potential PET-MAD ranked its faces and endings, and with D3 chose the arrangement, and but for magnetic metals and some other magnets set the film's thinning and inner displacements and each slab's far face, which DFT holds as they are. r²SCAN+rVV10 in our DFT code (PAW, 480 eV, dipole correction) relaxed up to 6 Å on each side of the interface, and the same atoms of each slab alone, for up to three pairs of endings. The values are those of the pair with the highest work of separation less the cost of its two cuts, which is the potential's less what the bare slabs gain in DFT. Band edges are those of the unstrained bulk crystals in HSE06, plus any spin–orbit shift from r²SCAN in VASP, lined up by the atoms' potentials in each slab's middle, and followed to the interface along any field there.", "check_against_measurements": {"summary": "The barriers were compared with published measurements on 249 pairs, whatever face was measured and with a pair's two barriers related by its measured gap, and were 0.45 eV off for electrons and 0.53 for holes (root mean square), with the largest misses on wide gaps. Their differences between two substrates under one metal beat predicting none, though for electrons only narrowly without the gaps of over 5 eV, but those between two metals on one substrate didn't: they were 0.44 eV off against 0.38, though 70% of those measured at 0.2 eV or more had the right sign. The works were compared with those of 62 pairs, mostly from liquid drops on ceramics or glass and then raised by 28% (the median by which the solid metals' calculated surface energies exceed their liquids' measured surface tensions), and were 0.76 J/m² too high on average, most of all on nitrides, SiC and diamond, and their differences were worse than predicting none (1.04 against 0.54 J/m²). The dipole is unchecked. Where two metals' barriers were calculated to differ by 0.65 eV or more, the measured difference was typically a third of that, so a ranking of metals is the calculation's, and may not hold in real contacts. The 25 electron barriers that were calculated at 0.6 eV or less, with 1.5 eV or more for holes, were 0.5 eV too low on average. About a fifth of the library was added after this comparison: most of its magnets, ordered alloys and semimetals, every crystal of over 24 atoms, and those with Pr, Nd or a noble gas. Eleven electron barriers with those metals, seven of them Cr's, were then 0.77 eV off, or 0.43 without Cr on BN, which was 2.2 eV too low. Three more were stopped unfinished.", "properties": {"electron barrier": {"bar": "missed, with an error in a change of substrate of 0.63 eV, against a bar of 0.40 and 1.31 for predicting no change", "least_change_taken_as_resolved": "0.65 eV"}, "hole barrier": {"bar": "missed, with an error in a change of substrate of 0.80 eV, against a bar of 0.40 and 1.71 for predicting no change", "least_change_taken_as_resolved": "0.8 eV"}}, "failed": {"a barrier's change between two metals on one substrate": "an error of 0.44 eV, against a bar of 0.40 and 0.38 for predicting no change", "work of separation": "an error in a change of 1.04 J/m², against a bar of 0.45 and 0.54 for predicting no change"}}, "warnings": ["Nothing tests how far the two crystals would react in time, or whether this interface could be grown. Other faces, endings or oxygen contents can give very different values."], "caution": "Some of these results are doubtful; see the notes after them.", "substrate": {"formula": "RuAs2", "space_group": "Pnnm", "lattice_lengths_A": [5.427, 6.193, 2.992], "face": "(101)", "cells_in_the_ending": 1, "outer_planes_before_relaxing": "As₂, Ru₂ at 0.4 Å, As₂ at 0.9 Å, As₂ at 2.6 Å", "on_the_relaxed_bare_face": "each element's outermost atom lies at a depth of 0.0 Å for As and 0.4 Å for Ru", "hse06_gap_eV": 1.0, "r2scan_rvv10_gap_without_spin_orbit_coupling_eV": 0.62, "spin_orbit_coupling_included": true, "bare_ionisation_energy_eV": 5.3, "bare_electron_affinity_eV": 4.31}, "film": {"formula": "Cu", "space_group": "Fm-3m", "lattice_lengths_A": [3.569, 3.569, 3.569], "face": "(100)", "cells_in_the_ending": 1, "outer_planes_before_relaxing": "Cu, Cu at 1.8 Å", "note": "The lattice lengths are the unstrained crystal's, and the bare levels the strained film's.", "bare_work_function_eV": 4.73}, "fit": "13 cells of Cu(100) on 2 of RuAs₂(101), with [05-1] along [1-1-1], in 76.8 Å² and 199 atoms; the film is strained by −3.7% and −3.8% in the plane and +4.5% along its normal", "values": {"electron_barrier_eV": 0.53, "hole_barrier_eV": 0.47, "work_of_separation_J_per_m2": 2.7, "shortest_distance_across_A": 2.32, "interface_dipole_eV": -0.1}, "standard_errors": {}, "definitions": {"electron_barrier_eV": "The substrate's conduction edge less the Fermi level.", "hole_barrier_eV": "The Fermi level less the substrate's valence edge.", "work_of_separation_J_per_m2": "The energy to part the interface into two relaxed slabs, with the film still strained.", "shortest_distance_across_A": "The shortest distance between an atom of the substrate and one of the film.", "interface_dipole_eV": "How far joining raises the film's levels against the substrate's, from where a common vacuum level puts them."}, "search": ["the learned potential PET-MAD, with D3's dispersion, relaxed 32 placings, and has a work of separation of 2.88 J/m² for this one", "RuAs₂ ends, before relaxing and in one cell of its face, in As₂, Ru₂ at 0.4 Å, As₂ at 0.9 Å, As₂ at 2.6 Å"], "other_endings": [], "bonding": "shortest distance across 2.32 Å (Cu–As, the film's atom first); contacts within 1.17 times their covalent radii and 0.7 Å of both atoms' shortest: Cu–As 16.9 per nm² at 2.32–2.81 Å, Cu–Ru 18.2 per nm² at 2.57–3.23 Å", "structure": {"cell_A": [[6.193, 6.197, 0.0], [-6.193, 6.197, 0.0], [0.0, 0.0, 48.0]], "symbols": "As As Ru Ru As As As As Ru Ru As As As As Ru Ru As As As As Ru Ru As As As As Ru Ru As As As As Ru Ru As As As As Ru Ru As As As As Ru Ru As As As As Ru Ru As As As As Ru Ru As As As As Ru Ru As As As As Ru Ru As As As As Ru Ru As As As As Ru Ru As As As As Ru Ru As As As As Ru Ru As As As As Ru Ru As As As As Ru Ru As As Cu Cu Cu Cu Cu Cu Cu Cu Cu Cu Cu Cu Cu Cu Cu Cu Cu Cu Cu Cu Cu Cu Cu Cu Cu Cu Cu Cu Cu Cu Cu Cu Cu Cu Cu Cu Cu Cu Cu Cu Cu Cu Cu Cu Cu Cu Cu Cu Cu Cu Cu Cu Cu Cu Cu Cu Cu Cu Cu Cu Cu Cu Cu Cu Cu Cu Cu Cu Cu Cu Cu Cu Cu Cu Cu Cu Cu Cu Cu Cu Cu Cu Cu Cu Cu Cu Cu Cu Cu Cu Cu", "substrate_atoms": 108, "positions_from_the_learned_potential_A": [[2.25, 4.58, 6.68], [0.85, 1.48, 6.68], [0.07, 5.45, 7.15], [-3.16, 8.54, 7.15], [3.94, 6.29, 7.26], [-0.84, 9.39, 7.26], [2.27, 3.12, 9.25], [-5.36, 6.22, 9.24], [-0.01, 3.92, 9.67], [-3.08, 7.02, 9.67], [3.94, 4.77, 10.08], [-0.84, 7.86, 10.08], [-3.92, 7.85, 11.82], [0.83, 4.76, 11.82], [0.0, 2.47, 12.27], [3.1, 5.57, 12.27], [-2.27, 9.48, 12.72], [-0.83, 6.38, 12.72], [-3.92, 6.41, 14.44], [0.83, 3.31, 14.44], [0.0, 1.02, 14.89], [3.1, 4.12, 14.89], [-2.27, 8.03, 15.34], [-0.83, 11.13, 15.34], [2.27, 4.97, 17.06], [0.83, 1.87, 17.06], [-0.0, 5.78, 17.51], [-3.1, 8.88, 17.51], [-2.27, 6.59, 17.96], [-0.83, 9.69, 17.96], [2.27, 3.52, 19.68], [-5.37, 6.62, 19.68], [0.0, 4.33, 20.13], [-3.1, 7.43, 20.13], [3.92, 5.14, 20.58], [-0.83, 8.24, 20.58], [-3.92, 8.28, 22.3], [0.83, 5.18, 22.3], [-0.0, 2.89, 22.75], [3.1, 5.99, 22.75], [-2.27, 9.9, 23.2], [-0.83, 6.8, 23.2], [-3.93, 6.82, 24.92], [0.84, 3.71, 24.92], [0.01, 1.43, 25.35], [3.09, 4.54, 25.36], [-2.28, 8.46, 25.8], [-0.82, 11.55, 25.82], [2.25, 5.28, 27.65], [0.86, 2.16, 27.61], [0.0, 12.31, 27.98], [-3.11, 9.22, 27.96], [-2.31, 6.91, 28.27], [-0.85, 10.01, 28.35], [-3.95, 4.58, 6.68], [0.85, 7.68, 6.68], [0.07, 11.64, 7.15], [3.03, 8.54, 7.15], [-2.25, 6.29, 7.26], [-0.84, 3.19, 7.26], [2.27, 9.32, 9.25], [0.83, 6.22, 9.24], [-0.01, 10.12, 9.67], [3.11, 7.02, 9.67], [-2.25, 4.77, 10.08], [-0.84, 1.67, 10.08], [2.27, 7.85, 11.82], [0.83, 10.95, 11.82], [0.0, 8.66, 12.27], [-3.1, 5.57, 12.27], [-2.27, 3.28, 12.72], [5.37, 6.38, 12.72], [2.27, 6.41, 14.44], [0.83, 9.51, 14.44], [-0.0, 7.22, 14.89], [-3.1, 4.12, 14.89], [3.92, 8.03, 15.34], [-0.83, 4.93, 15.34], [-3.92, 4.97, 17.06], [0.83, 8.07, 17.06], [-0.0, 11.97, 17.51], [3.1, 8.88, 17.51], [3.92, 6.59, 17.96], [-0.83, 3.49, 17.96], [2.27, 9.72, 19.68], [0.83, 6.62, 19.68], [0.0, 10.53, 20.13], [3.1, 7.43, 20.13], [-2.27, 5.14, 20.58], [-0.83, 2.04, 20.58], [2.27, 8.28, 22.3], [0.83, 11.37, 22.3], [-0.0, 9.09, 22.75], [-3.1, 5.99, 22.75], [-2.27, 3.7, 23.2], [5.37, 6.8, 23.2], [2.26, 6.81, 24.93], [0.83, 9.91, 24.92], [0.0, 7.65, 25.36], [-3.1, 4.54, 25.34], [3.92, 8.45, 25.79], [-0.81, 5.36, 25.77], [-3.97, 5.25, 27.59], [0.88, 8.37, 27.64], [-0.04, 6.14, 27.92], [-3.03, 3.04, 27.93], [3.94, 6.96, 28.36], [-0.79, 3.87, 28.27], [1.11, 3.77, 41.32], [-0.31, 4.72, 39.52], [1.12, 3.77, 37.67], [-0.31, 4.72, 35.83], [1.11, 3.76, 33.99], [-0.3, 4.7, 32.13], [1.07, 3.76, 30.13], [3.02, 6.63, 41.32], [1.59, 7.58, 39.52], [3.02, 6.63, 37.67], [1.59, 7.58, 35.83], [3.02, 6.62, 34.01], [1.56, 7.59, 32.21], [3.03, 6.68, 30.5], [0.64, 6.15, 41.32], [-0.79, 7.11, 39.52], [0.64, 6.15, 37.67], [-0.79, 7.11, 35.83], [0.62, 6.14, 33.99], [-0.8, 7.11, 32.13], [0.74, 6.14, 30.37], [-1.27, 3.29, 41.32], [-2.7, 4.25, 39.52], [-1.27, 3.29, 37.67], [-2.7, 4.25, 35.83], [-1.26, 3.31, 33.99], [-2.73, 4.29, 32.14], [-1.4, 3.25, 30.4], [2.54, 9.01, 41.32], [1.11, 9.97, 39.52], [2.54, 9.01, 37.67], [1.11, 9.97, 35.83], [2.54, 9.03, 34.01], [1.11, 9.96, 32.17], [2.44, 9.0, 30.38], [0.16, 8.54, 41.32], [-1.27, 9.49, 39.52], [0.16, 8.54, 37.67], [-1.27, 9.49, 35.83], [0.14, 8.53, 34.01], [-1.27, 9.48, 32.12], [0.13, 8.45, 30.18], [-2.22, 8.06, 41.32], [2.54, 2.82, 39.52], [-2.22, 8.06, 37.67], [2.54, 2.82, 35.83], [-2.23, 8.06, 33.96], [2.5, 2.82, 32.09], [-2.3, 8.12, 30.31], [-1.74, 5.68, 41.32], [-3.17, 6.63, 39.52], [-1.74, 5.68, 37.67], [-3.17, 6.63, 35.83], [-1.75, 5.68, 33.97], [-3.17, 6.64, 32.06], [-1.61, 5.71, 30.25], [-4.13, 5.2, 41.32], [-5.55, 6.15, 39.52], [-4.12, 5.2, 37.67], [-5.55, 6.15, 35.83], [-4.12, 5.22, 33.99], [-5.49, 6.17, 32.1], [-4.04, 5.18, 30.1], [-0.31, 10.92, 41.32], [4.45, 5.68, 39.52], [-0.31, 10.92, 37.67], [4.45, 5.68, 35.83], [-0.3, 10.92, 33.99], [4.48, 5.66, 32.2], [-0.22, 10.92, 30.38], [3.5, 4.25, 41.32], [2.07, 5.2, 39.52], [3.5, 4.25, 37.67], [2.07, 5.2, 35.83], [3.5, 4.23, 33.99], [2.08, 5.18, 32.18], [3.47, 4.31, 30.28], [-4.6, 7.58, 41.32], [0.16, 2.34, 39.52], [-4.6, 7.58, 37.67], [0.16, 2.34, 35.83], [-4.59, 7.59, 33.96], [0.17, 2.33, 32.09], [-4.65, 7.57, 30.03], [-0.79, 0.91, 41.32], [3.97, 8.06, 39.52], [-0.79, 0.91, 37.67], [3.97, 8.06, 35.83], [-0.76, 0.91, 33.99], [3.97, 8.08, 32.24], [-0.79, 0.87, 30.34]], "relaxed_positions_A": [[2.25, 4.58, 6.68], [0.85, 1.48, 6.68], [0.07, 5.45, 7.15], [-3.16, 8.54, 7.15], [3.94, 6.29, 7.26], [-0.84, 9.39, 7.26], [2.27, 3.12, 9.25], [-5.36, 6.22, 9.24], [-0.01, 3.92, 9.67], [-3.08, 7.02, 9.67], [3.94, 4.77, 10.08], [-0.84, 7.86, 10.08], [-3.92, 7.85, 11.82], [0.83, 4.76, 11.82], [0.0, 2.47, 12.27], [3.1, 5.57, 12.27], [-2.27, 9.48, 12.72], [-0.83, 6.38, 12.72], [-3.92, 6.41, 14.44], [0.83, 3.31, 14.44], [0.0, 1.02, 14.89], [3.1, 4.12, 14.89], [-2.27, 8.03, 15.34], [-0.83, 11.13, 15.34], [2.27, 4.97, 17.06], [0.83, 1.87, 17.06], [0.0, 5.78, 17.51], [-3.1, 8.88, 17.51], [-2.27, 6.59, 17.96], [-0.83, 9.69, 17.96], [2.27, 3.52, 19.68], [-5.37, 6.62, 19.68], [0.0, 4.33, 20.13], [-3.1, 7.43, 20.13], [3.92, 5.14, 20.58], [-0.83, 8.24, 20.58], [-3.92, 8.28, 22.3], [0.83, 5.18, 22.3], [0.0, 2.89, 22.75], [3.1, 5.99, 22.75], [-2.27, 9.9, 23.2], [-0.83, 6.8, 23.2], [-3.93, 6.81, 24.91], [0.84, 3.71, 24.92], [0.01, 1.43, 25.35], [3.09, 4.54, 25.37], [-2.27, 8.46, 25.77], [-0.82, 11.55, 25.79], [2.23, 5.29, 27.67], [0.87, 2.17, 27.62], [-0.01, 12.32, 27.97], [-3.1, 9.23, 27.94], [-2.31, 6.95, 28.24], [-0.85, 10.03, 28.33], [-3.95, 4.58, 6.68], [0.85, 7.68, 6.68], [0.07, 11.64, 7.15], [3.03, 8.54, 7.15], [-2.25, 6.29, 7.26], [-0.84, 3.19, 7.26], [2.27, 9.32, 9.25], [0.83, 6.22, 9.24], [-0.01, 10.12, 9.67], [3.11, 7.02, 9.67], [-2.25, 4.77, 10.08], [-0.84, 1.67, 10.08], [2.27, 7.85, 11.82], [0.83, 10.95, 11.82], [0.0, 8.66, 12.27], [-3.1, 5.57, 12.27], [-2.27, 3.28, 12.72], [5.37, 6.38, 12.72], [2.27, 6.41, 14.44], [0.83, 9.51, 14.44], [0.0, 7.22, 14.89], [-3.1, 4.12, 14.89], [3.92, 8.03, 15.34], [-0.83, 4.93, 15.34], [-3.92, 4.97, 17.06], [0.83, 8.07, 17.06], [0.0, 11.97, 17.51], [3.1, 8.88, 17.51], [3.92, 6.59, 17.96], [-0.83, 3.49, 17.96], [2.27, 9.72, 19.68], [0.83, 6.62, 19.68], [0.0, 10.53, 20.13], [3.1, 7.43, 20.13], [-2.27, 5.14, 20.58], [-0.83, 2.04, 20.58], [2.27, 8.28, 22.3], [0.83, 11.37, 22.3], [0.0, 9.09, 22.75], [-3.1, 5.99, 22.75], [-2.27, 3.7, 23.2], [5.37, 6.8, 23.2], [2.26, 6.81, 24.93], [0.83, 9.91, 24.93], [0.01, 7.64, 25.36], [-3.1, 4.54, 25.35], [3.92, 8.45, 25.77], [-0.82, 5.35, 25.75], [-3.97, 5.26, 27.6], [0.89, 8.38, 27.66], [-0.05, 6.17, 27.91], [-3.02, 3.06, 27.93], [3.94, 6.98, 28.34], [-0.78, 3.89, 28.26], [1.11, 3.76, 41.38], [-0.32, 4.72, 39.57], [1.11, 3.77, 37.72], [-0.32, 4.72, 35.88], [1.11, 3.75, 34.02], [-0.31, 4.69, 32.15], [1.08, 3.74, 30.15], [3.01, 6.62, 41.38], [1.58, 7.58, 39.57], [3.01, 6.63, 37.72], [1.58, 7.58, 35.88], [3.01, 6.62, 34.05], [1.55, 7.58, 32.23], [3.03, 6.69, 30.49], [0.63, 6.15, 41.38], [-0.8, 7.1, 39.57], [0.63, 6.15, 37.72], [-0.8, 7.1, 35.88], [0.62, 6.14, 34.02], [-0.81, 7.09, 32.13], [0.73, 6.11, 30.37], [-1.28, 3.29, 41.38], [-2.71, 4.24, 39.57], [-1.28, 3.29, 37.72], [-2.7, 4.24, 35.88], [-1.28, 3.3, 34.02], [-2.74, 4.29, 32.14], [-1.39, 3.24, 30.4], [2.54, 9.01, 41.38], [1.11, 9.96, 39.57], [2.54, 9.01, 37.72], [1.11, 9.96, 35.88], [2.53, 9.02, 34.04], [1.1, 9.95, 32.17], [2.44, 8.98, 30.37], [0.15, 8.53, 41.38], [-1.28, 9.48, 39.57], [0.15, 8.53, 37.72], [-1.28, 9.49, 35.88], [0.13, 8.53, 34.04], [-1.28, 9.47, 32.15], [0.12, 8.44, 30.19], [-2.23, 8.05, 41.38], [2.53, 2.81, 39.57], [-2.23, 8.06, 37.72], [2.54, 2.81, 35.88], [-2.24, 8.05, 33.99], [2.49, 2.82, 32.1], [-2.3, 8.12, 30.31], [-1.75, 5.67, 41.38], [-3.18, 6.62, 39.57], [-1.75, 5.67, 37.72], [-3.18, 6.62, 35.88], [-1.76, 5.68, 34.0], [-3.18, 6.64, 32.07], [-1.64, 5.69, 30.24], [-4.13, 5.19, 41.38], [-5.56, 6.15, 39.57], [-4.13, 5.2, 37.72], [-5.56, 6.15, 35.88], [-4.13, 5.21, 34.01], [-5.5, 6.16, 32.11], [-4.08, 5.16, 30.12], [-0.32, 10.91, 41.38], [4.44, 5.67, 39.57], [-0.32, 10.92, 37.72], [4.44, 5.67, 35.88], [-0.31, 10.92, 34.01], [4.47, 5.66, 32.22], [-0.26, 10.91, 30.39], [3.49, 4.24, 41.38], [2.06, 5.19, 39.57], [3.49, 4.24, 37.72], [2.06, 5.19, 35.88], [3.49, 4.22, 34.02], [2.07, 5.18, 32.19], [3.46, 4.31, 30.27], [-4.61, 7.58, 41.38], [0.15, 2.33, 39.57], [-4.61, 7.58, 37.72], [0.15, 2.33, 35.88], [-4.6, 7.58, 33.99], [0.16, 2.32, 32.12], [-4.64, 7.55, 30.03], [-0.8, 0.9, 41.38], [3.96, 8.05, 39.57], [-0.8, 0.91, 37.72], [3.96, 8.06, 35.88], [-0.77, 0.91, 34.03], [3.96, 8.07, 32.26], [-0.79, 0.87, 30.34]], "largest_force_eV_per_A": 0.021}, "notes_on_the_results": {"known_limit": "Against measurements of liquid metals on crystals with a gap, this method's works of separation did worse than predicting no change. They are those of ideal, clean faces, and can be many times the measured ones, above all on diamond, SiC and nitrides. ", "warnings": ["The slab of RuAs₂ carries a field, by which its levels are put 0.14 eV lower at the interface than in its middle. The values are less sure for that.", "Alone, the slab of RuAs₂ has states deep in its gap, as a face that isn't fully reconstructed does. Its bare levels, the dipole and the work may therefore be far from a real surface's, and so may the line-up where the crystals hardly bond."]}, "run_times": ["structure search with the learned potential PET-MAD and D3 (199 atoms): 257 s on 16 vCPUs (Intel Xeon).", "r²SCAN+rVV10 potentials and edges of a bulk crystal in our DFT code (6 atoms): 9 s on 16 vCPUs (AMD EPYC).", "HSE06 band edges of a bulk crystal in our DFT code (6 atoms): 8 s on 16 vCPUs (AMD EPYC).", "r²SCAN+rVV10 relaxation of a slab in our DFT code, 3 runs (91 to 199 atoms): 65 to 953 s each on 16 vCPUs (Intel Xeon).", "r²SCAN+rVV10 single point of a slab in our DFT code (199 atoms): 1,214 s on 60 vCPUs (Intel Xeon).", "r²SCAN+rVV10 single point of a slab in our DFT code, 2 runs (91 to 108 atoms): 267 to 399 s each on 16 vCPUs (Intel Xeon)."]}